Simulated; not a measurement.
{"formula": "Sr2Ga2SiO7", "space_group": "P2_1", "property": "Bader charges", "method": {"name": "r²SCAN, with Bader's analysis of the density", "program": "our DFT code", "known_error": "In our tests on over 100 crystals, our DFT code's and VASP's mean charges of an element differed by 0.01 e in the median, and by about 0.3 e at most, in perchlorates, where our DFT code's match a calculation with all the electrons."}, "notes": ["Sites are numbered by element in the order of the structure's list, and are given only where an element's atoms differ by 0.05 e or more.", "A Bader charge is not an oxidation state: in a salt it's usually smaller, and in an alloy it also counts how the atoms share the space.", "Our own script averages the atoms' charges, and gives any maximum of the density on a bond between two like atoms of a non-metal or metalloid to those atoms.", "The remaining notes are on the crystal's structure and ground state.", "The gap in r²SCAN is typically 20 to 30% too narrow, by our tests."], "structure": {"cell": {"a": 5.315, "b": 7.971, "c": 7.98, "beta": 90.33}, "sites": [["Sr", "2a", -0.0002, 0, 0.4043], ["Sr", "2a", 0.0168, 0.3218, 0.0779], ["Ga", "2a", 0.4714, 0.5239, 0.893], ["Ga", "2a", 0.4982, 0.6654, 0.2556], ["Si", "2a", 0.4515, 0.8078, 0.6088], ["O", "2a", 0.194, 0.0238, 0.1134], ["O", "2a", 0.2477, 0.3069, 0.3954], ["O", "2a", 0.2985, 0.3342, 0.8189], ["O", "2a", 0.3015, 0.5823, 0.087], ["O", "2a", 0.3097, 0.7487, 0.433], ["O", "2a", 0.3195, 0.9904, 0.6499], ["O", "2a", 0.3288, 0.6826, 0.7486]], "relaxed_in": "r²SCAN", "starting_structure": "a guess, made by putting other elements into another crystal's structure, and relaxing or resizing it with learned potentials"}, "values": {"mean_charges_e": {"Sr": 1.66, "Ga": 1.91, "Si": 3.3, "O": -1.49}, "charges_of_unlike_sites_e": {"Ga1": 1.88, "Ga2": 1.95, "O1": -1.39, "O2": -1.64, "O3": -1.36, "O4": -1.36, "O5": -1.56, "O6": -1.56, "O7": -1.58}, "mean_basin_volumes_Å3": {"Sr": 17.1, "Ga": 8.9, "Si": 2.9, "O": 16.3}}, "ground_state": {"method": "r²SCAN", "program": "our DFT code", "energy_above_hull_meV_per_atom": 0, "magnetic_order": "none"}, "run_times": {"this_property": ["Our DFT code, r²SCAN single point with Bader charges (24 atoms, 126 k-points): 31 s on 16 vCPUs (AMD EPYC)."]}}